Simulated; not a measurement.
{"material": "Cmcm Ta₃N₅(001) on I4₁/a BaMoO₄(101)", "family": "junctions of semiconductors and insulators", "design": {"substrate": "BaMoO4", "film": "Ta3N5", "fit": 1}, "method": "One abrupt interface between two stoichiometric slabs in vacuum, at 0 K, with the film strained to the substrate. Indices are on the axes of each space group's standard setting. Each crystal was relaxed beforehand in r²SCAN+rVV10 in VASP. The learned potential PET-MAD ranked its faces and endings, and with D3 chose the arrangement, and but for magnetic metals and some other magnets set the film's thinning and inner displacements and each slab's far face, which DFT holds as they are. r²SCAN+rVV10 in our DFT code (PAW, 480 eV, dipole correction) relaxed up to 6 Å on each side of the interface, and the same atoms of each slab alone, for up to three pairs of endings. The values are those of the pair with the highest work of separation less the cost of its two cuts, which is the potential's less what the bare slabs gain in DFT. Band edges are those of the unstrained bulk crystals in HSE06, plus any spin–orbit shift from r²SCAN in VASP, lined up by the atoms' potentials in each slab's middle, and followed to the interface along any field there.", "check_against_measurements": {"summary": "The valence offsets were compared with published measurements on 103 pairs, whatever face was measured, and the conduction offsets on 40, many of them derived from measured gaps. They were 0.91 and 0.93 eV off (root mean square). Half of the valence offsets were within 0.38 eV, but 19 missed by over 1 eV, and the worst by 3.9 eV. Sorted afterwards, those with a face that is said to be made neutral by a partly filled plane, or with a warning of a field, did no better than predicting no change, and those with a gap of over 6 eV were about 1.2 eV off. The work and the dipole are unchecked. About a fifth of the library was added after this comparison: most of its magnets, ordered alloys and semimetals, every crystal of over 24 atoms, and those with Pr, Nd or a noble gas.", "properties": {"valence offset": {"bar": "missed, with a mean error in a change of 0.92 eV, against a bar of 0.35 and 1.76 for predicting no change", "least_change_taken_as_resolved": "0.95 eV"}, "conduction offset": {"bar": "missed, with a mean error in a change of 0.70 eV, against a bar of 0.35 and 1.42 for predicting no change", "least_change_taken_as_resolved": "0.95 eV"}}}, "known_limit": "Our DFT code often warns that a k-mesh, which is shifted off Γ, lacks the crystal's symmetry. For 107 bulk crystals with that warning, the HSE06 gaps were within 0.1 eV of VASP's. Its effect on the slabs is untested.", "warnings": ["Nothing tests how far the two crystals would react in time, or whether this interface could be grown. Other faces, endings or oxygen contents can give very different values."], "substrate": {"formula": "BaMoO4", "space_group": "I4_1/a", "lattice_lengths_A": [5.588, 5.588, 12.626], "face": "(101)", "cells_in_the_ending": 1, "outer_planes_before_relaxing": "BaO, O at 0.5 Å, O at 1.0 Å, MoO at 1.4 Å", "on_the_relaxed_bare_face": "each element's outermost atom lies at a depth of 0.0 Å for O, 0.1 Å for Ba and 1.1 Å for Mo", "hse06_gap_eV": 5.52, "r2scan_rvv10_gap_without_spin_orbit_coupling_eV": 4.45, "spin_orbit_coupling_included": true, "bare_ionisation_energy_eV": 6.65, "bare_electron_affinity_eV": 1.12}, "film": {"formula": "Ta3N5", "space_group": "Cmcm", "lattice_lengths_A": [3.874, 10.24, 10.272], "face": "(001)", "cells_in_the_ending": 1, "outer_planes_before_relaxing": "TaN, N at 0.6 Å, TaN at 2.0 Å", "on_the_relaxed_bare_face": "each element's outermost atom lies at a depth of 0.0 Å for N and 0.4 Å for Ta", "note": "The lattice lengths are the unstrained crystal's, and the bare levels the strained film's.", "hse06_gap_eV": 2.24, "r2scan_rvv10_gap_without_spin_orbit_coupling_eV": 1.58, "spin_orbit_coupling_included": true, "bare_ionisation_energy_eV": 5.9, "bare_electron_affinity_eV": 3.66}, "fit": "2 cells of Ta₃N₅(001) on 1 of BaMoO₄(101), with [1-10] along [010], in 38.6 Å² and 128 atoms; the film is strained by +2.1% and −4.7% in the plane and +1.3% along its normal", "values": {"valence_offset_eV": 3.71, "conduction_offset_eV": 0.42, "work_of_separation_J_per_m2": 1.33, "shortest_distance_across_A": 2.13, "interface_dipole_eV": 2.96, "alignment": "staggered (type II), with the lower conduction edge in BaMoO₄ and the higher valence edge in Ta₃N₅"}, "standard_errors": {}, "definitions": {"valence_offset_eV": "The film's valence edge less the substrate's.", "conduction_offset_eV": "The film's conduction edge less the substrate's.", "work_of_separation_J_per_m2": "The energy to part the interface into two relaxed slabs, with the film still strained.", "shortest_distance_across_A": "The shortest distance between an atom of the substrate and one of the film.", "interface_dipole_eV": "How far joining raises the film's levels against the substrate's, from where a common vacuum level puts them."}, "search": ["the learned potential PET-MAD, with D3's dispersion, relaxed 32 placings, and has a work of separation of 1.39 J/m² for this one", "BaMoO₄ ends, before relaxing and in one cell of its face, in BaO, O at 0.5 Å, O at 1.0 Å, MoO at 1.4 Å", "Ta₃N₅ ends, before relaxing and in one cell of its face, in TaN, N at 0.6 Å, TaN at 2.0 Å"], "other_endings": [], "bonding": "shortest distance across 2.13 Å (Ta–O, the film's atom first); contacts within 1.17 times their covalent radii and 0.7 Å of both atoms' shortest: Ta–O 5.2 per nm² at 2.13–2.30 Å, N–Ba 5.2 per nm² at 2.62–2.72 Å", "structure": {"cell_A": [[5.588, 0.0, 0.0], [2.794, 6.904, 0.0], [0.0, 0.0, 60.48]], "symbols": "Ba O O O Mo O O Mo O O O Ba Ba O O O Mo O O Mo O O O Ba Ba O O O Mo O O Mo O O O Ba Ba O O O Mo O O Mo O O O Ba Ta N N Ta N N N Ta Ta N N Ta N N N Ta Ta N N Ta N N N Ta Ta N N Ta N N N Ta Ta N N Ta N N N Ta Ta N N Ta N N N Ta Ta N N Ta N N N Ta Ta N N Ta N N N Ta Ta N N Ta N N N Ta Ta N N Ta N N N Ta", "substrate_atoms": 48, "positions_from_the_learned_potential_A": [[2.87, 1.94, 7.6], [7.33, 6.78, 7.48], [3.39, 4.45, 7.78], [6.21, 3.23, 8.35], [2.85, 5.93, 8.55], [1.46, 0.1, 8.81], [4.24, 1.82, 9.8], [5.59, 2.98, 9.97], [7.69, 5.57, 10.13], [4.93, 4.43, 10.75], [1.33, 2.36, 10.98], [2.8, 0.08, 11.24], [2.79, 4.14, 12.52], [4.29, 1.88, 12.76], [3.49, 6.72, 13.01], [6.28, 5.65, 13.48], [5.59, 1.25, 13.79], [1.3, 2.44, 14.02], [4.29, 4.08, 14.84], [5.59, 5.27, 15.07], [4.9, 0.87, 15.38], [4.9, 6.7, 15.86], [6.89, 4.64, 16.11], [2.79, 2.38, 16.35], [2.79, 6.4, 17.63], [4.29, 4.14, 17.87], [6.28, 2.08, 18.12], [3.49, 1.01, 18.59], [5.59, 3.51, 18.9], [6.89, 4.7, 19.13], [4.29, 6.34, 19.95], [2.79, 0.62, 20.18], [4.9, 3.13, 20.49], [2.1, 2.06, 20.97], [6.89, 6.9, 21.22], [2.79, 4.64, 21.46], [5.58, 1.72, 22.64], [4.14, 6.2, 23.53], [6.28, 4.32, 23.37], [3.56, 3.17, 23.64], [5.63, 5.67, 24.32], [3.98, 0.08, 24.21], [1.3, 1.96, 24.95], [2.72, 2.96, 25.18], [5.22, 5.47, 26.09], [2.24, 4.52, 25.79], [3.81, 2.12, 26.34], [0.14, 0.06, 26.29], [5.44, 5.39, 52.66], [6.72, 6.88, 53.0], [3.77, 6.02, 52.22], [7.89, 6.44, 51.09], [6.41, 5.01, 50.99], [3.58, 5.98, 49.55], [6.66, 6.89, 49.16], [5.34, 5.4, 48.93], [2.72, 6.28, 47.74], [6.99, 4.79, 47.57], [4.47, 5.67, 47.11], [5.93, 5.2, 45.75], [7.33, 6.64, 45.75], [4.47, 5.67, 44.38], [6.98, 4.79, 43.92], [2.72, 6.28, 43.75], [5.32, 5.41, 42.54], [6.65, 6.9, 42.37], [3.57, 6.02, 41.91], [7.7, 6.49, 40.54], [6.29, 5.04, 40.54], [3.57, 6.01, 39.17], [6.64, 6.9, 38.71], [5.32, 5.42, 38.55], [2.72, 6.28, 37.33], [6.99, 4.79, 37.17], [4.47, 5.67, 36.71], [5.93, 5.2, 35.34], [7.33, 6.64, 35.34], [4.47, 5.67, 33.97], [6.98, 4.79, 33.51], [2.72, 6.28, 33.34], [5.33, 5.42, 32.14], [6.66, 6.89, 31.95], [3.58, 6.0, 31.51], [7.79, 6.48, 30.03], [6.34, 5.06, 30.09], [3.72, 6.06, 28.8], [3.91, 0.01, 28.24], [5.36, 5.39, 28.3], [4.04, 1.94, 52.66], [5.32, 3.43, 53.0], [2.37, 2.57, 52.22], [6.49, 2.99, 51.09], [5.01, 1.56, 50.99], [2.18, 2.53, 49.55], [5.26, 3.44, 49.16], [3.94, 1.95, 48.93], [1.32, 2.82, 47.74], [5.59, 1.34, 47.57], [3.07, 2.21, 47.11], [4.53, 1.74, 45.75], [5.94, 3.19, 45.75], [3.07, 2.22, 44.38], [5.59, 1.34, 43.92], [1.32, 2.83, 43.75], [3.92, 1.96, 42.54], [5.25, 3.44, 42.37], [2.17, 2.57, 41.91], [6.3, 3.04, 40.54], [4.89, 1.59, 40.54], [2.17, 2.56, 39.17], [5.25, 3.45, 38.71], [3.92, 1.96, 38.55], [1.32, 2.82, 37.33], [5.59, 1.34, 37.17], [3.07, 2.21, 36.71], [4.53, 1.74, 35.34], [5.94, 3.19, 35.34], [3.07, 2.22, 33.97], [5.59, 1.34, 33.51], [1.32, 2.83, 33.34], [3.92, 1.96, 32.14], [5.24, 3.45, 31.96], [2.17, 2.56, 31.54], [6.32, 3.04, 30.05], [4.9, 1.58, 30.15], [2.17, 2.51, 28.88], [5.2, 3.45, 28.31], [3.85, 2.0, 28.43]], "relaxed_positions_A": [[2.87, 1.94, 7.6], [7.33, 6.78, 7.48], [3.39, 4.45, 7.78], [6.21, 3.23, 8.35], [2.85, 5.93, 8.55], [1.46, 0.1, 8.81], [4.24, 1.82, 9.8], [5.59, 2.98, 9.97], [7.69, 5.57, 10.13], [4.93, 4.43, 10.75], [1.33, 2.36, 10.98], [2.8, 0.08, 11.24], [2.79, 4.14, 12.52], [4.29, 1.88, 12.76], [3.49, 6.72, 13.01], [6.28, 5.65, 13.48], [5.59, 1.25, 13.79], [1.3, 2.44, 14.02], [4.29, 4.08, 14.84], [5.59, 5.27, 15.07], [4.9, 0.87, 15.38], [4.9, 6.7, 15.86], [6.89, 4.64, 16.11], [2.79, 2.38, 16.35], [2.79, 6.4, 17.63], [4.29, 4.14, 17.87], [6.28, 2.08, 18.12], [3.49, 1.01, 18.59], [5.59, 3.51, 18.9], [6.89, 4.7, 19.13], [4.29, 6.34, 19.95], [2.79, 0.62, 20.18], [4.9, 3.13, 20.49], [2.1, 2.06, 20.97], [6.89, 6.9, 21.22], [2.79, 4.64, 21.46], [5.59, 1.72, 22.7], [4.17, 6.23, 23.43], [6.28, 4.32, 23.29], [3.54, 3.18, 23.59], [5.64, 5.66, 24.25], [4.0, 0.07, 24.18], [1.31, 1.97, 24.94], [2.73, 2.98, 25.16], [5.19, 5.42, 25.99], [2.24, 4.54, 25.75], [3.85, 2.13, 26.26], [0.17, 0.07, 26.31], [5.41, 5.38, 52.62], [6.68, 6.87, 52.96], [3.73, 6.01, 52.18], [7.85, 6.43, 51.05], [6.37, 5.0, 50.95], [3.54, 5.97, 49.51], [6.62, 6.88, 49.11], [5.31, 5.39, 48.89], [2.68, 6.26, 47.69], [6.95, 4.78, 47.53], [4.44, 5.65, 47.07], [5.9, 5.18, 45.71], [7.3, 6.63, 45.7], [4.44, 5.66, 44.34], [6.95, 4.78, 43.88], [2.69, 6.27, 43.71], [5.28, 5.4, 42.49], [6.61, 6.88, 42.33], [3.53, 6.0, 41.87], [7.66, 6.47, 40.5], [6.26, 5.03, 40.5], [3.53, 6.0, 39.13], [6.61, 6.88, 38.67], [5.29, 5.4, 38.51], [2.68, 6.26, 37.29], [6.95, 4.78, 37.12], [4.44, 5.65, 36.66], [5.9, 5.18, 35.3], [7.3, 6.63, 35.3], [4.44, 5.66, 33.93], [6.95, 4.78, 33.47], [2.69, 6.27, 33.3], [5.3, 5.4, 32.11], [6.63, 6.88, 31.89], [3.54, 5.98, 31.47], [7.81, 6.45, 30.01], [6.33, 5.04, 30.04], [3.7, 6.03, 28.74], [3.89, -0.01, 28.15], [5.37, 5.36, 28.28], [4.01, 1.93, 52.62], [5.29, 3.42, 52.96], [2.34, 2.56, 52.18], [6.46, 2.98, 51.05], [4.98, 1.55, 50.95], [2.15, 2.52, 49.51], [5.23, 3.43, 49.11], [3.91, 1.94, 48.89], [1.29, 2.81, 47.69], [5.55, 1.33, 47.53], [3.04, 2.2, 47.07], [4.5, 1.73, 45.71], [5.9, 3.18, 45.7], [3.04, 2.21, 44.34], [5.55, 1.33, 43.88], [1.29, 2.81, 43.71], [3.89, 1.95, 42.49], [5.22, 3.43, 42.33], [2.14, 2.55, 41.87], [6.26, 3.02, 40.5], [4.86, 1.58, 40.5], [2.14, 2.55, 39.13], [5.21, 3.43, 38.67], [3.89, 1.95, 38.51], [1.29, 2.81, 37.29], [5.55, 1.33, 37.12], [3.04, 2.2, 36.66], [4.5, 1.73, 35.3], [5.9, 3.18, 35.3], [3.04, 2.21, 33.93], [5.55, 1.33, 33.47], [1.29, 2.81, 33.3], [3.89, 1.94, 32.11], [5.21, 3.44, 31.89], [2.14, 2.54, 31.49], [6.34, 3.0, 30.02], [4.89, 1.55, 30.1], [2.16, 2.51, 28.78], [5.21, 3.42, 28.25], [3.85, 1.97, 28.39]], "largest_force_eV_per_A": 0.053}, "run_times": ["structure search with the learned potential PET-MAD and D3 (128 atoms): 282 s on 16 vCPUs (AMD EPYC).", "r²SCAN+rVV10 potentials and edges of a bulk crystal in our DFT code, 2 runs (12 to 16 atoms): 6 s each on 16 vCPUs (AMD EPYC).", "HSE06 band edges of a bulk crystal in our DFT code, 2 runs (12 to 16 atoms): 9 to 13 s each on 16 vCPUs (AMD EPYC).", "r²SCAN+rVV10 relaxation of a slab in our DFT code, 3 runs (48 to 128 atoms): 86 to 728 s each on 16 vCPUs (AMD EPYC).", "r²SCAN+rVV10 single point of a slab in our DFT code, 3 runs (48 to 128 atoms): 20 to 141 s each on 16 vCPUs (AMD EPYC)."]}